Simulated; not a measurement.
{"material": "P-4m2 InGaAs₂(112) [zincblende (110)] on Imma NiFe₂O₄(100) [spinel (110)]", "family": "junctions of semiconductors and insulators", "design": {"substrate": "NiFe2O4", "film": "InGaAs2", "fit": 1}, "method": "One abrupt interface between two stoichiometric slabs in vacuum, at 0 K, with the film strained to the substrate. Indices are on the axes of each space group's standard setting. Each crystal was relaxed beforehand in r²SCAN+rVV10 in VASP. The learned potential PET-MAD ranked its faces and endings, and with D3 chose the arrangement, and but for magnetic metals and some other magnets set the film's thinning and inner displacements and each slab's far face, which DFT holds as they are. r²SCAN+rVV10 in our DFT code (PAW, 480 eV, dipole correction) relaxed up to 6 Å on each side of the interface, and the same atoms of each slab alone, for up to three pairs of endings. The values are those of the pair with the highest work of separation less the cost of its two cuts, which is the potential's less what the bare slabs gain in DFT. Band edges are those of the unstrained bulk crystals in HSE06, plus any spin–orbit shift from r²SCAN in VASP, lined up by the atoms' potentials in each slab's middle, and followed to the interface along any field there.", "check_against_measurements": {"summary": "The valence offsets were compared with published measurements on 103 pairs, whatever face was measured, and the conduction offsets on 40, many of them derived from measured gaps. They were 0.91 and 0.93 eV off (root mean square). Half of the valence offsets were within 0.38 eV, but 19 missed by over 1 eV, and the worst by 3.9 eV. Sorted afterwards, those with a face that is said to be made neutral by a partly filled plane, or with a warning of a field, did no better than predicting no change, and those with a gap of over 6 eV were about 1.2 eV off. The work and the dipole are unchecked. About a fifth of the library was added after this comparison: most of its magnets, ordered alloys and semimetals, every crystal of over 24 atoms, and those with Pr, Nd or a noble gas.", "properties": {"valence offset": {"bar": "missed, with a mean error in a change of 0.92 eV, against a bar of 0.35 and 1.76 for predicting no change", "least_change_taken_as_resolved": "0.95 eV"}, "conduction offset": {"bar": "missed, with a mean error in a change of 0.70 eV, against a bar of 0.35 and 1.42 for predicting no change", "least_change_taken_as_resolved": "0.95 eV"}}}, "warnings": ["HSE06 can miss a magnet's gap by over 1 eV. It makes those of iron(III)'s and chromium(III)'s oxides too wide, and those of manganese(II)'s compounds too narrow.", "NiFe₂O₄ is an ordered cell, which stands for a crystal whose mixed atoms are usually disordered.", "InGaAs₂ is a small ordered cell, which stands for a crystal whose mixed atoms are usually disordered. Its gap and band edges may differ from a random one's by a few tenths of an eV.", "Nothing tests how far the two crystals would react in time, or whether this interface could be grown. Other faces, endings or oxygen contents can give very different values."], "caution": "Some of these results are doubtful; see the notes after them.", "substrate": {"formula": "NiFe2O4", "space_group": "Imma", "lattice_lengths_A": [5.864, 5.865, 8.24], "face": "(100)", "cells_in_the_ending": 1, "outer_planes_before_relaxing": "FeO₂, Ni₂Fe₂O₄ at 1.5 Å, Fe₂O₄ at 3.0 Å (the cut goes through a plane of Fe₂O₄, and leaves it partly filled, with FeO₂)", "on_the_relaxed_bare_face": "each element's outermost atom lies at a depth of 0.0 Å for O, 0.2 Å for Fe and 1.5 Å for Ni", "hse06_gap_eV": 2.51, "r2scan_rvv10_gap_without_spin_orbit_coupling_eV": 0.65, "spin_orbit_coupling_included": false, "bare_ionisation_energy_eV": 6.82, "bare_electron_affinity_eV": 4.3}, "film": {"formula": "InGaAs2", "space_group": "P-4m2", "lattice_lengths_A": [4.129, 4.129, 5.929], "face": "(112)", "cells_in_the_ending": 1, "outer_planes_before_relaxing": "InGaAs₂, InGaAs₂ at 2.2 Å", "on_the_relaxed_bare_face": "each element's outermost atom lies at a depth of 0.0 Å for As, 0.8 Å for In and 0.8 Å for Ga", "note": "The lattice lengths are the unstrained crystal's, and the bare levels the strained film's.", "hse06_gap_eV": 0.56, "r2scan_rvv10_gap_without_spin_orbit_coupling_eV": 0.33, "spin_orbit_coupling_included": true, "bare_ionisation_energy_eV": 5.04, "bare_electron_affinity_eV": 4.48}, "fit": "1 cell of InGaAs₂(112) on 1 of NiFe₂O₄(100), with [1-10] along [010], in 48.3 Å² and 156 atoms; the film is strained by +0.4% and −1.0% in the plane and +0.1% along its normal", "values": {"valence_offset_eV": 1.4, "conduction_offset_eV": -0.56, "work_of_separation_J_per_m2": 1.44, "shortest_distance_across_A": 1.91, "interface_dipole_eV": -0.38, "alignment": "straddling (type I), with the lower conduction edge in InGaAs₂ and the higher valence edge in InGaAs₂"}, "standard_errors": {}, "definitions": {"valence_offset_eV": "The film's valence edge less the substrate's.", "conduction_offset_eV": "The film's conduction edge less the substrate's.", "work_of_separation_J_per_m2": "The energy to part the interface into two relaxed slabs, with the film still strained.", "shortest_distance_across_A": "The shortest distance between an atom of the substrate and one of the film.", "interface_dipole_eV": "How far joining raises the film's levels against the substrate's, from where a common vacuum level puts them."}, "search": ["the learned potential PET-MAD, with D3's dispersion, relaxed 32 placings, and has a work of separation of 1.32 J/m² for this one", "NiFe₂O₄ ends, before relaxing and in one cell of its face, in FeO₂, Ni₂Fe₂O₄ at 1.5 Å, Fe₂O₄ at 3.0 Å (the cut goes through a plane of Fe₂O₄, and leaves it partly filled, with FeO₂)", "InGaAs₂ ends, before relaxing and in one cell of its face, in InGaAs₂, InGaAs₂ at 2.2 Å", "NiFe₂O₄'s indices are on its ordered cell's axes, and its (100) is the (110) face of its parent spinel", "InGaAs₂'s indices are on its ordered cell's axes, and its (112) is the (110) face of its parent zincblende", "the potential has no spin, and was given Mg in place of Ni and Ga in place of Fe"], "other_endings": [], "bonding": "shortest distance across 1.91 Å (Ga–O, the film's atom first); contacts within 1.17 times their covalent radii and 0.7 Å of both atoms' shortest: Ga–O 2.1 per nm² at 1.91 Å, In–O 4.1 per nm² at 2.31–2.32 Å, As–Fe 4.1 per nm² at 2.55–2.74 Å, As–Ni 2.1 per nm² at 2.57 Å", "magnetism": ["bulk NiFe₂O₄ is ferrimagnetic, with 1.5 µB on Ni, 4.0 µB on Fe and 3.8 µB on Fe (opposed) and 2.0 µB for each formula unit, which came lowest from 7 collinear starts in VASP's r²SCAN before it was relaxed, by 57 meV for each magnetic atom; longer and non-collinear orders weren't tried, and the real crystal's may differ", "in our DFT code's spheres, which differ from VASP's, its magnetic atoms nearest the interface have 3.4 µB on Fe, against 3.4 µB on Fe at the bare face; inside the slab they have 3.5 to 3.8 µB on Fe and 1.6 µB on Ni", "with spins started as in the bulk, the joined cell has 32.0 µB, and its parts 32.0"], "moments_of_the_structures_atoms_bohr_magnetons": [0.06, 3.33, 0.25, 1.54, 1.54, -3.25, -3.5, 0.04, 0.06, 0.04, 0.06, 0.04, 0.11, 3.68, 3.72, -0.02, 0.1, 1.55, 1.55, -3.53, -3.49, 0.12, 0.06, 0.12, 0.06, 0.04, 0.04, 3.8, 3.8, 0.04, 0.02, 1.55, 1.55, -3.53, -3.53, 0.1, 0.11, 0.1, 0.11, 0.04, 0.04, 3.81, 3.81, 0.04, 0.04, 1.55, 1.55, -3.53, -3.53, 0.11, 0.1, 0.11, 0.1, 0.04, 0.04, 3.81, 3.81, 0.04, 0.04, 1.55, 1.55, -3.53, -3.53, 0.11, 0.11, 0.1, 0.11, 0.04, 0.04, 3.81, 3.81, 0.04, 0.04, 1.55, 1.55, -3.53, -3.53, 0.1, 0.11, 0.1, 0.1, 0.03, 0.04, 3.8, 3.8, 0.04, 0.05, 1.55, 1.54, -3.54, -3.52, 0.11, 0.06, 0.09, 0.07, 0.05, 0.02, 3.72, 3.71, 0.09, 0.09, 1.51, 1.53, -3.34, -3.44, 0.02, 0.1, 0.0, 0.03, 0.2, 3.45, 0.05, -0.0, 0.0, 0.0, 0.0, 0.0, -0.0, 0.0, 0.0, 0.0, 0.0, 0.0, -0.0, 0.0, 0.0, -0.0, 0.0, -0.0, 0.0, 0.0, 0.0, 0.0, -0.0, 0.0, 0.0, 0.0, 0.0, 0.0, -0.0, 0.0, 0.0, -0.0, 0.0, -0.0, 0.0, 0.0, 0.01, 0.01, -0.01, 0.01, 0.01, 0.05, 0.01, 0.0, 0.02], "structure": {"cell_A": [[5.865, 0.0, 0.0], [0.0, 8.24, 0.0], [0.0, 0.0, 60.48]], "symbols": "O Fe O Ni Ni Fe Fe O O O O O O Fe Fe O O Ni Ni Fe Fe O O O O O O Fe Fe O O Ni Ni Fe Fe O O O O O O Fe Fe O O Ni Ni Fe Fe O O O O O O Fe Fe O O Ni Ni Fe Fe O O O O O O Fe Fe O O Ni Ni Fe Fe O O O O O O Fe Fe O O Ni Ni Fe Fe O O O O O O Fe Fe O O Ni Ni Fe Fe O O O O O Fe O As In Ga As As In Ga As As In Ga As As In Ga As As In Ga As As In Ga As As In Ga As As In Ga As As In Ga As As In Ga As As In Ga As", "substrate_atoms": 112, "positions_from_the_learned_potential_A": [[1.46, 0.15, 7.35], [1.47, 1.89, 7.59], [1.47, 3.67, 7.44], [2.81, 4.22, 8.86], [0.12, 4.22, 8.86], [4.4, 1.18, 9.29], [1.46, 7.28, 8.83], [2.94, 6.17, 8.94], [2.91, 2.11, 8.94], [5.85, 6.17, 8.94], [0.02, 2.11, 8.94], [4.4, 4.18, 10.17], [1.46, 4.0, 10.34], [4.4, 6.18, 10.17], [1.46, 2.09, 10.45], [4.4, 8.12, 10.47], [1.47, 0.17, 10.41], [0.02, 8.2, 11.85], [2.91, 8.2, 11.85], [1.47, 5.12, 11.83], [4.4, 3.23, 11.79], [0.06, 2.06, 11.84], [5.75, 6.16, 11.83], [2.88, 2.06, 11.84], [3.04, 6.16, 11.83], [1.47, 0.07, 13.24], [4.4, 8.17, 13.24], [1.47, 2.06, 13.29], [4.4, 6.18, 13.29], [1.47, 4.05, 13.35], [4.4, 4.19, 13.35], [2.93, 4.12, 14.76], [5.87, 4.12, 14.76], [4.4, 1.01, 14.76], [1.47, 7.23, 14.76], [3.01, 6.16, 14.76], [2.85, 2.08, 14.76], [5.79, 6.16, 14.76], [0.08, 2.08, 14.76], [4.4, 4.19, 16.17], [1.47, 4.05, 16.17], [4.4, 6.18, 16.22], [1.47, 2.06, 16.22], [4.4, 8.17, 16.28], [1.47, 0.07, 16.28], [0.0, 0.0, 17.69], [2.93, 0.0, 17.69], [1.47, 5.13, 17.69], [4.4, 3.11, 17.69], [0.08, 2.04, 17.69], [5.79, 6.2, 17.69], [2.85, 2.04, 17.69], [3.01, 6.2, 17.69], [1.47, 0.07, 19.1], [4.4, 8.17, 19.1], [1.47, 2.06, 19.16], [4.4, 6.18, 19.16], [1.47, 4.05, 19.21], [4.4, 4.19, 19.21], [2.93, 4.12, 20.62], [0.0, 4.12, 20.62], [4.4, 1.01, 20.62], [1.47, 7.23, 20.62], [3.01, 6.16, 20.62], [2.85, 2.08, 20.62], [5.79, 6.16, 20.62], [0.08, 2.08, 20.62], [4.4, 4.19, 22.03], [1.47, 4.05, 22.03], [4.4, 6.18, 22.09], [1.47, 2.06, 22.09], [4.4, 8.17, 22.15], [1.47, 0.07, 22.15], [0.0, 0.0, 23.56], [2.93, 0.0, 23.56], [1.47, 5.13, 23.56], [4.4, 3.11, 23.56], [0.08, 2.04, 23.56], [5.79, 6.2, 23.56], [2.85, 2.04, 23.56], [3.01, 6.2, 23.56], [1.47, 0.07, 24.96], [4.4, 8.17, 24.96], [1.47, 2.06, 25.02], [4.4, 6.18, 25.02], [1.47, 4.05, 25.08], [4.4, 4.19, 25.08], [2.92, 4.11, 26.48], [0.01, 4.1, 26.47], [4.41, 0.99, 26.48], [1.47, 7.31, 26.51], [3.0, 6.19, 26.45], [2.83, 2.05, 26.54], [5.79, 6.19, 26.46], [0.11, 2.05, 26.49], [4.4, 4.25, 27.83], [1.45, 4.01, 27.97], [4.39, 6.22, 27.83], [1.46, 2.05, 28.09], [4.39, 8.15, 28.01], [1.45, 0.05, 28.12], [5.79, 0.03, 29.51], [2.96, 0.0, 29.41], [1.41, 5.11, 29.44], [4.46, 3.05, 29.21], [0.04, 1.98, 29.34], [5.73, 6.2, 29.34], [2.92, 2.03, 29.49], [2.97, 6.15, 29.24], [4.18, 7.62, 30.98], [4.32, 5.8, 30.57], [4.42, 4.0, 30.83], [1.44, 4.53, 53.13], [2.58, 6.75, 52.38], [2.57, 2.55, 52.32], [1.22, 0.65, 52.96], [4.45, 2.51, 50.78], [0.08, 4.65, 50.85], [0.06, 0.54, 50.77], [4.46, 6.8, 50.61], [1.5, 0.48, 48.74], [2.98, 2.64, 48.61], [2.96, 6.73, 48.62], [1.46, 4.76, 48.59], [4.45, 6.69, 46.65], [0.07, 0.58, 46.56], [0.04, 4.7, 46.56], [4.44, 2.72, 46.47], [1.51, 4.66, 44.57], [3.0, 6.79, 44.48], [2.98, 2.67, 44.47], [1.51, 0.69, 44.39], [4.45, 2.63, 42.48], [0.07, 4.76, 42.39], [0.04, 0.64, 42.39], [4.44, 6.9, 42.3], [1.51, 0.6, 40.4], [3.0, 2.74, 40.31], [2.98, 6.85, 40.31], [1.51, 4.87, 40.22], [4.45, 6.81, 38.32], [0.07, 0.71, 38.23], [0.04, 4.83, 38.23], [4.44, 2.84, 38.14], [1.46, 4.74, 36.17], [2.91, 6.88, 36.23], [3.01, 2.81, 36.12], [1.54, 0.84, 36.08], [4.37, 2.67, 34.06], [0.01, 4.78, 33.94], [0.07, 0.79, 34.1], [4.55, 7.01, 34.23], [1.26, 0.69, 31.96], [2.82, 2.8, 31.87], [2.98, 7.39, 32.48], [1.67, 5.15, 31.92]], "relaxed_positions_A": [[1.46, 0.15, 7.35], [1.47, 1.89, 7.59], [1.47, 3.67, 7.44], [2.81, 4.22, 8.86], [0.12, 4.22, 8.86], [4.4, 1.18, 9.29], [1.46, 7.28, 8.83], [2.94, 6.17, 8.94], [2.91, 2.11, 8.94], [5.85, 6.17, 8.94], [0.02, 2.11, 8.94], [4.4, 4.18, 10.17], [1.46, 4.0, 10.34], [4.4, 6.18, 10.17], [1.46, 2.09, 10.45], [4.4, 8.12, 10.47], [1.47, 0.17, 10.41], [0.02, 8.2, 11.85], [2.91, 8.2, 11.85], [1.47, 5.12, 11.83], [4.4, 3.23, 11.79], [0.06, 2.06, 11.84], [5.75, 6.16, 11.83], [2.88, 2.06, 11.84], [3.04, 6.16, 11.83], [1.47, 0.07, 13.24], [4.4, 8.17, 13.24], [1.47, 2.06, 13.29], [4.4, 6.18, 13.29], [1.47, 4.05, 13.35], [4.4, 4.19, 13.35], [2.93, 4.12, 14.76], [5.87, 4.12, 14.76], [4.4, 1.01, 14.76], [1.47, 7.23, 14.76], [3.01, 6.16, 14.76], [2.85, 2.08, 14.76], [5.79, 6.16, 14.76], [0.08, 2.08, 14.76], [4.4, 4.19, 16.17], [1.47, 4.05, 16.17], [4.4, 6.18, 16.22], [1.47, 2.06, 16.22], [4.4, 8.17, 16.28], [1.47, 0.07, 16.28], [0.0, 0.0, 17.69], [2.93, 0.0, 17.69], [1.47, 5.13, 17.69], [4.4, 3.11, 17.69], [0.08, 2.04, 17.69], [5.79, 6.2, 17.69], [2.85, 2.04, 17.69], [3.01, 6.2, 17.69], [1.47, 0.07, 19.1], [4.4, 8.17, 19.1], [1.47, 2.06, 19.16], [4.4, 6.18, 19.16], [1.47, 4.05, 19.21], [4.4, 4.19, 19.21], [2.93, 4.12, 20.62], [0.0, 4.12, 20.62], [4.4, 1.01, 20.62], [1.47, 7.23, 20.62], [3.01, 6.16, 20.62], [2.85, 2.08, 20.62], [5.79, 6.16, 20.62], [0.08, 2.08, 20.62], [4.4, 4.19, 22.03], [1.47, 4.05, 22.03], [4.4, 6.18, 22.09], [1.47, 2.06, 22.09], [4.4, 8.17, 22.15], [1.47, 0.07, 22.15], [0.0, 0.0, 23.56], [2.93, 0.0, 23.56], [1.47, 5.13, 23.56], [4.4, 3.11, 23.56], [0.08, 2.04, 23.56], [5.79, 6.2, 23.56], [2.85, 2.04, 23.56], [3.01, 6.2, 23.56], [1.47, 0.07, 24.96], [4.4, 8.17, 24.96], [1.47, 2.06, 25.02], [4.4, 6.18, 25.02], [1.47, 4.05, 25.08], [4.4, 4.19, 25.08], [2.92, 4.11, 26.48], [0.01, 4.11, 26.47], [4.41, 1.03, 26.49], [1.44, 7.27, 26.5], [2.97, 6.18, 26.44], [2.85, 2.07, 26.52], [5.78, 6.17, 26.47], [0.1, 2.07, 26.48], [4.41, 4.21, 27.84], [1.47, 4.01, 27.93], [4.33, 6.2, 27.88], [1.47, 2.05, 28.1], [4.4, 8.19, 28.04], [1.46, 0.06, 28.09], [5.83, 0.05, 29.5], [2.94, -0.07, 29.42], [1.45, 5.2, 29.34], [4.4, 3.05, 29.29], [0.01, 2.02, 29.33], [5.79, 6.27, 29.28], [2.87, 1.96, 29.55], [2.98, 6.16, 29.25], [4.04, 7.58, 31.04], [4.72, 5.81, 30.8], [4.17, 4.07, 30.84], [1.1, 4.41, 53.05], [2.24, 6.62, 52.3], [2.22, 2.43, 52.24], [0.88, 0.52, 52.88], [4.11, 2.39, 50.7], [-0.26, 4.53, 50.77], [-0.28, 0.41, 50.69], [4.12, 6.67, 50.53], [1.16, 0.36, 48.66], [2.63, 2.51, 48.53], [2.62, 6.6, 48.54], [1.12, 4.64, 48.5], [4.1, 6.56, 46.57], [-0.27, 0.46, 46.48], [-0.3, 4.58, 46.48], [4.1, 2.59, 46.39], [1.17, 4.53, 44.48], [2.66, 6.67, 44.4], [2.63, 2.55, 44.39], [1.17, 0.56, 44.3], [4.1, 2.5, 42.4], [-0.27, 4.64, 42.31], [-0.3, 0.52, 42.31], [4.1, 6.77, 42.22], [1.17, 0.48, 40.32], [2.66, 2.61, 40.23], [2.63, 6.73, 40.23], [1.17, 4.75, 40.14], [4.1, 6.69, 38.24], [-0.27, 0.58, 38.15], [-0.3, 4.7, 38.15], [4.1, 2.72, 38.06], [1.16, 4.6, 36.14], [2.57, 6.78, 36.15], [2.68, 2.65, 36.03], [1.17, 0.72, 35.96], [4.01, 2.55, 33.93], [-0.32, 4.63, 33.97], [-0.29, 0.65, 33.94], [4.2, 6.88, 34.15], [0.98, 0.57, 31.81], [2.48, 2.73, 31.7], [2.67, 7.21, 32.33], [1.27, 5.11, 31.88]], "largest_force_eV_per_A": 0.079}, "notes_on_the_results": {"warnings": ["NiFe₂O₄'s bare levels, and so the dipole, are those of its partly filled plane, and may be far from a real surface's. So may the line-up, where the crystals hardly bond."]}, "run_times": ["structure search with the learned potential PET-MAD and D3 (156 atoms): 403 s on 16 vCPUs (AMD EPYC).", "r²SCAN+rVV10 potentials and edges of a bulk crystal in our DFT code, 2 runs (4 to 14 atoms): 6 to 14 s each on 16 vCPUs (AMD EPYC).", "HSE06 band edges of a bulk crystal in our DFT code, 2 runs (4 to 14 atoms): 7 to 34 s each on 16 vCPUs (AMD EPYC).", "r²SCAN+rVV10 relaxation of a slab in our DFT code, 4 runs (44 to 156 atoms): 40 to 4,099 s each on 16 vCPUs (AMD EPYC, Intel Xeon).", "r²SCAN+rVV10 single point of a slab in our DFT code (156 atoms): 497 s on 60 vCPUs (Intel Xeon).", "r²SCAN+rVV10 single point of a slab in our DFT code, 2 runs (44 to 112 atoms): 42 to 219 s each on 16 vCPUs (AMD EPYC, Intel Xeon)."]}